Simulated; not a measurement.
{"material": "amorphous Si₁₈Ge₁₂Te₃₉.₉Se₃₀.₁", "family": "chalcogenide glasses", "design": {"Ge": 12, "As": 0, "Sb": 0, "Si": 18, "Ga": 0, "chalcogens": {"Te": 57, "Se": 43}}, "nominal_atomic_percent": {"Si": 18, "Ge": 12, "Te": 39.9, "Se": 30.1}, "method": "One small cell of this glass, which a learned potential quenched from the melt. r²SCAN-D3 in the DFT code relaxed the atoms without spin, in a cell whose volume the potential had set, and HSE06 was run on the result. A gap lies between a cell's highest filled and lowest empty levels at Γ. The gap without tail states leaves about four orbitals per hundred atoms out of each band. The formation energy is from the elements' crystals, with no correction. The quench is many orders of magnitude faster than any real melt's, and the glass has no hydrogen or pores, so a deposited film may be denser or lighter. This composition may crystallise or unmix when it is really melted. In tests r²SCAN-D3 lowered the potential's resting cells by 20 to 75 meV/atom, so the potential's structures are approximate.", "check_against_measurements": "None of these values has been checked against measurements.", "atoms_in_the_cell": {"Ge": 10, "Se": 24, "Si": 14, "Te": 32}, "shows_crystalline_order": false, "formation_energy_ev_per_atom": -0.129, "r2scan_gap_ev": 0.928, "r2scan_gap_without_tail_states_ev": 1.34, "hse06_gap_ev": 1.341, "hse06_gap_without_tail_states_ev": 1.778, "relaxation": {"converged": true, "steps": 27, "energy_change_ev": -2.195, "largest_force_left_ev_per_angstrom": 0.029}, "structure_from_the_learned_potential": {"cubic_cell_side_angstrom": 14.062, "positions_angstrom": {"Ge": [[5.449, 11.304, 3.265], [2.078, 13.549, 3.356], [7.391, 7.892, 5.092], [6.565, 3.486, 10.846], [13.576, 8.79, 11.681], [9.972, 4.709, 14.056], [10.21, 1.956, 5.294], [4.807, 8.944, 12.658], [2.098, 10.221, 4.882], [13.285, 12.412, 13.535]], "Se": [[6.609, 1.501, 12.2], [11.563, 7.446, 11.762], [8.628, 4.762, 10.996], [4.544, 4.728, 5.599], [3.652, 1.312, 6.486], [8.721, 12.684, 3.336], [12.208, 4.318, 9.986], [10.108, 1.625, 9.236], [11.01, 3.908, 6.372], [3.944, 13.182, 13.294], [2.639, 3.746, 9.251], [6.26, 7.134, 12.033], [8.732, 8.959, 9.768], [11.323, 7.522, 7.851], [1.252, 9.037, 7.809], [7.896, 2.258, 4.818], [0.029, 5.612, 7.096], [8.613, 9.688, 6.09], [0.777, 8.142, 4.369], [10.668, 13.885, 6.306], [4.551, 7.225, 8.434], [2.768, 2.288, 12.495], [6.275, 2.961, 8.545], [4.106, 0.11, 9.726]], "Si": [[2.751, 8.311, 9.38], [11.764, 2.889, 8.281], [7.337, 0.064, 4.498], [1.466, 7.259, 6.333], [1.944, 0.231, 13.113], [2.785, 3.279, 5.707], [10.973, 8.563, 9.853], [4.453, 0.849, 11.866], [3.767, 6.751, 6.342], [4.153, 2.109, 8.595], [10.808, 13.243, 4.117], [9.129, 8.133, 7.678], [1.274, 3.707, 7.408], [10.362, 3.244, 10.833]], "Te": [[12.41, 11.394, 3.533], [3.725, 10.252, 10.628], [8.518, 9.032, 13.46], [8.75, 7.331, 2.962], [13.303, 6.572, 1.112], [11.459, 1.405, 3.078], [4.984, 11.432, 5.965], [7.729, 6.167, 6.978], [0.853, 4.671, 14.002], [0.38, 13.32, 11.389], [0.024, 9.966, 13.988], [0.329, 12.39, 5.261], [1.713, 2.799, 3.481], [2.803, 11.085, 2.364], [4.727, 5.088, 11.813], [0.429, 0.177, 1.098], [11.544, 4.802, 2.239], [6.385, 10.725, 13.805], [10.818, 2.313, 13.115], [12.526, 10.532, 10.015], [7.692, 3.697, 1.025], [3.106, 8.26, 0.485], [5.352, 14.051, 2.961], [3.302, 5.492, 1.059], [6.56, 6.005, 1.927], [13.839, 1.643, 7.53], [4.829, 8.19, 4.525], [10.692, 12.646, 13.692], [10.377, 10.305, 1.048], [6.836, 13.244, 6.811], [4.184, 2.783, 2.179], [1.391, 6.987, 11.037]]}}, "structure_relaxed_by_dft": {"cubic_cell_side_angstrom": 14.062, "positions_angstrom": {"Ge": [[5.342, 10.719, 3.796], [2.958, 13.367, 4.147], [7.333, 7.616, 4.836], [6.721, 3.371, 10.99], [13.602, 8.937, 11.537], [10.184, 4.573, 0.434], [10.172, 1.822, 5.56], [4.907, 8.869, 12.199], [1.958, 10.265, 4.938], [13.26, 12.47, 13.465]], "Se": [[6.507, 1.376, 12.284], [11.581, 7.597, 11.498], [8.867, 4.401, 10.955], [4.6, 4.811, 5.653], [3.896, 1.448, 6.466], [8.712, 12.871, 3.255], [12.29, 4.222, 10.096], [10.684, 1.117, 9.72], [10.655, 3.682, 6.931], [3.83, 13.115, 13.144], [2.671, 3.989, 9.101], [6.302, 7.151, 11.254], [8.815, 9.272, 9.407], [11.331, 7.755, 7.574], [1.162, 9.058, 7.658], [7.91, 2.237, 4.906], [14.048, 5.532, 6.797], [8.442, 9.581, 5.65], [0.784, 8.178, 4.249], [10.285, 13.711, 6.585], [4.532, 7.398, 8.303], [2.741, 2.334, 12.755], [6.329, 2.977, 8.675], [3.789, 0.343, 9.743]], "Si": [[2.691, 8.423, 9.236], [11.921, 2.631, 8.514], [7.31, 0.05, 4.601], [1.402, 7.264, 6.225], [1.842, 0.252, 13.173], [2.871, 3.3, 5.606], [11.056, 8.798, 9.599], [4.329, 0.895, 11.898], [3.712, 6.816, 6.276], [4.157, 2.287, 8.595], [10.684, 13.162, 4.375], [9.1, 8.222, 7.376], [1.304, 3.714, 7.265], [10.672, 2.929, 11.144]], "Te": [[12.001, 11.044, 4.08], [3.649, 10.385, 10.451], [8.862, 9.073, 13.022], [8.3, 7.435, 2.467], [12.305, 6.952, 1.913], [11.796, 1.247, 3.594], [4.287, 11.715, 6.099], [7.774, 6.122, 6.906], [13.933, 6.021, 13.982], [0.211, 13.649, 11.377], [0.166, 10.061, 13.798], [0.107, 12.131, 5.391], [2.168, 2.785, 3.266], [2.975, 11.156, 2.529], [5.02, 5.064, 12.058], [0.512, 13.917, 1.192], [11.438, 4.523, 2.837], [6.536, 10.594, 13.286], [11.262, 2.283, 13.452], [12.666, 10.726, 9.875], [7.821, 3.376, 1.091], [3.756, 8.266, 0.398], [5.443, 14.043, 2.812], [2.46, 5.877, 0.826], [6.536, 5.783, 1.145], [13.983, 1.603, 7.488], [4.778, 8.001, 4.211], [10.722, 12.824, 13.97], [10.294, 10.303, 0.917], [6.723, 13.054, 6.78], [4.875, 2.739, 2.466], [1.366, 7.079, 10.903]]}}, "run_times": ["a learned potential's quench at 0.5 K/ps in LAMMPS, 4 melts to a run, 4 runs (399 to 401 atoms): 3,980 to 7,188 s each on 4 vCPUs (AMD EPYC, Intel Xeon).", "a learned potential's quench of 6 small cells in LAMMPS (80 atoms): 195 s on 4 vCPUs (AMD EPYC).", "r²SCAN-D3 relaxation, 6 runs (78 to 81 atoms): 187 to 409 s each on 16 vCPUs (AMD EPYC, Intel Xeon).", "r²SCAN-D3 single point, 6 runs (78 to 81 atoms): 9 to 17 s each on 16 vCPUs (AMD EPYC).", "HSE06 single point, 6 runs (78 to 81 atoms): 42 to 107 s each on 16 vCPUs (AMD EPYC, Intel Xeon)."]}